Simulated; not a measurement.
{"film": "amorphous In–Ga–Zn oxide (In:Ga:Zn = 4:1:1)", "defect": "an added O₂ molecule", "method": "Plane-wave PAW DFT in our DFT code, at the one k-point (¼, ¼, ¼) and at the film's own fixed lattice. r²SCAN found the structures, with the middle of a smooth cutoff at 330 eV in the searches and then at 540 eV. HSE06, DD-PBE0 and HISS are single points at those structures, at 510 eV. DD-PBE0 has 1/ε∞ = 0.257 of exact exchange, by the film's calculated ε∞, and HISS is a double range-separated hybrid. An even number of electrons was relaxed without spin, and then tested for a lower magnetic state in r²SCAN, but not in the hybrids. \"HSE06, relaxed\" is no single point, but has each structure converged again in HSE06. At each charge DFT relaxed starting structures about the site. Where a first round of those gave a form of the wanted sort, with an even number of electrons, a learned potential proposed more. The lowest form of that sort was taken, which needn't be the lowest in the cell. Where hops were searched, it then settled, step by step, into any lower minimum that it reaches with its charge kept, either over less than 0.2 eV or, if that minimum is no hop away, by a way no higher than its lowest hop. The film wasn't annealed about it. The two added O stay bonded: as a molecule at 0, a superoxide at −1 and a peroxide at −2. Unlike other even forms, the molecule was relaxed with spin, as a triplet, and has to keep at least 1.4 of its spin of 2 on its own atoms. Two separate added O may lie lower, and so may the charge −4, as two oxide ions. The first starts lay within about 3.5 Å of the chosen O, and were followed wherever they relaxed to. No dispersion correction was added, which would lower a molecule's energy in the film. Its turning and rattling are treated as harmonic vibrations, which is crude in a wide void. A hop moves the defect by over 1.5 Å, or changes which anions are bonded to each other. It keeps its charge all the way, and in r²SCAN has a barrier back of at least 0.15 eV. Ways on which the charge leaves for a band weren't aimed at, and don't count. A hop may only cross the void that it's in, and leaving that can take several times as much, so the lowest doesn't show how mobile it is. It starts beside its cell's widest void, so the barriers to leaving that are probably higher than those between narrower places. Only the triplet's moves to other voids were aimed at, and at most sites only to those in which the molecule has at least 1.6 of its spin. That shuts out narrow voids, and any where it shares its spin with the film's O. A way counts if it keeps 1.4 at every minimum, though it may have less at a saddle. Splitting, or bonding to the film's O as a singlet, may be easier. A hop's barrier is r²SCAN's highest saddle over the start, with no zero-point energy or correction for images. Where it has several, those within 0.1 eV of that one were tested too, and some lower ones, as where its prefactor is large. Its rate adds the waiting time over any of them that lengthens the wait by a quarter or more in some method. An untested one may still be the slowest. A rate is along that one way, and counts no time in any minimum but the start. A hop's end may fall further. A single hop may be undone, so these aren't the activation energies of diffusion. Rates are from harmonic transition-state theory with quantum modes and no thermal expansion, times Skodje and Truhlar's tunnelling factor for a parabolic barrier. A prefactor is one saddle's rate divided by exp(−barrier/kT), so it includes the zero-point energy, which the barrier leaves out. Every method's rate has r²SCAN's prefactor, in which any other mode within 15 cm⁻¹ of zero counts as 15. A hop is a site's lowest of its sort in r²SCAN, even where the defect would sooner ionise. A site has no value where none of that sort was converged, and may have none where its search suggests a lower one, so those that have one needn't be typical. Nor has it one in a method in which the hop is shallow, with a filled level at its start or a counted saddle over the conduction edge or within 0.3 eV of it. Of a site's hops that end with the same sort of bonds among anions, only the lowest counts, and none does where a lower way was left unjoined. Two sites that lead to one form and hop count once. Each quantity is over the sites that have it in all the methods shown, if there are at least four, and a method that lacks over a fifth of its sites isn't shown. Any groups are by the metals about the defect's anion at the start.", "film's_making": "The film is modelled by 7 cubic, periodic and stoichiometric cells of 174 atoms, with no surface and no hydrogen of their own. A learned potential cooled each from a melt, at 10 K/ps from 1,900 to 700 K, at no pressure. 1 more of this film's cells was dropped for beginning to crystallise. r²SCAN relaxed the cells to zero pressure, though a cube keeps a shear stress of about 1 GPa, and aged them: it put a vacancy (neutral, and +2) or a proton at each O, or a hydride beside each metal atom, relaxed, undid that and relaxed again, and kept any form that was over 0.04 eV lower with no O–O or metal–metal bond. A wider search can still find lower ones. A sputtered or ALD film isn't made so, and its structure may differ.", "known_errors": {"hops": "At 14 sites of seven such defects in two compositions, r²SCAN's search was repeated with about twice the starts and paths. Two, of F and Cl in an O's place, found lower starts and hadn't ended. Of the others' 14 lowest barriers, eight stayed within 0.05 eV, and six fell, by 3 to 23%, so a lower hop is often missed. Converged again in cells four times as large, in r²SCAN at the lower cutoff, 13 barriers moved by 0.06 eV (root mean square; 4% of their mean), and one of them by about 20%. Another, which moves 26 atoms, didn't converge there. At the same structures, 94 r²SCAN barriers, none of them O₂'s, differed in VASP by 0.05 eV (root mean square; 4% of their mean), and the oxide ion's by 9%. Against the RPA at the same structures, 131 barriers of F, Cl, N₂ and the oxide ion differed by 8% in r²SCAN, 4% in HSE06, 5% in DD-PBE0 and 14% in HISS (root mean squares, over their mean of 1.3 eV). These defects' prefactors weren't tested, and nor was the harmonic approximation."}, "lab_check": {"hops": "We know of no measured barrier or rate that is surely this defect's, so these values are unchecked."}, "density_g/cm³": 6.37, "sites": "7 in 7 cells, each an O that was chosen beside its cell's widest void", "sites_at_which_a_hop_was_found,_by_charge": {"0": 5}, "the barrier of the lowest hop found at charge 0 (O₂ moves to another place), in eV": {"sites": 4, "mean": {"r²SCAN": 1.7, "HSE06": 1.72, "DD-PBE0": 1.72, "HISS": 1.69, "HSE06, relaxed": 1.72}, "standard_deviation": {"r²SCAN": 0.88, "HSE06": 0.88, "DD-PBE0": 0.88, "HISS": 0.81, "HSE06, relaxed": 0.87}, "least": {"r²SCAN": 0.89, "HSE06": 1.0, "DD-PBE0": 1.0, "HISS": 1.06, "HSE06, relaxed": 0.98}, "most": {"r²SCAN": 2.92, "HSE06": 3.0, "DD-PBE0": 2.99, "HISS": 2.88, "HSE06, relaxed": 2.97}, "note": "Those that have it needn't be typical. At 4 of them, in some method and with electrons at the conduction edge, the defect may sooner change its charge."}, "log10 of the rate per second of the lowest hop found at charge 0 (O₂ moves to another place), at 100 °C": {"sites": 4, "mean": {"r²SCAN": -11.3, "HSE06": -11.5, "DD-PBE0": -11.5, "HISS": -11.1, "HSE06, relaxed": -11.5}, "standard_deviation": {"r²SCAN": 11.7, "HSE06": 11.7, "DD-PBE0": 11.6, "HISS": 10.8, "HSE06, relaxed": 11.6}}, "log10 of the rate per second of the lowest hop found at charge 0 (O₂ moves to another place), at 250 °C": {"sites": 4, "mean": {"r²SCAN": -4.6, "HSE06": -4.8, "DD-PBE0": -4.7, "HISS": -4.4, "HSE06, relaxed": -4.7}, "standard_deviation": {"r²SCAN": 8.2, "HSE06": 8.2, "DD-PBE0": 8.2, "HISS": 7.6, "HSE06, relaxed": 8.1}}, "log10 of the rate per second of the lowest hop found at charge 0 (O₂ moves to another place), at 400 °C": {"sites": 4, "mean": {"r²SCAN": -0.9, "HSE06": -1.1, "DD-PBE0": -1.0, "HISS": -0.8, "HSE06, relaxed": -1.0}, "standard_deviation": {"r²SCAN": 6.3, "HSE06": 6.3, "DD-PBE0": 6.2, "HISS": 5.8, "HSE06, relaxed": 6.2}}}